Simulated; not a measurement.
{"series": "Ordered monolayers: R–OH → RO* + ½ H₂; bare Ni(111); 4.81 molecules per nm²", "what_changes": "the tail", "about": "These values are gathered from the members' own records, and the series may have further members that aren't given here. A pair of members is compared in the methods that have both. The methods disagree on it if two put it in opposite orders, each by more than any stated margin, and it's otherwise too close to tell if one is within that margin. Signs are counted likewise. A percentage is null where the mean size is within the margin. Agreement between methods doesn't show that they're right.", "quantities": [{"quantity": "the energy of the equation, per molecule, in eV", "methods_and_checks": ["Plane-wave PAW DFT in VASP 6.6.1, at 0 K with no vibrations. rev-vdW-DF2 relaxed the structures, and r²SCAN+rVV10, optB88-vdW and BEEF-vdW are single points on those. These calculations missed our marks against measured monolayers, as their changes of work function are off by 69 to 87%, mostly too negative, and their energies are unchecked. A second, harder search of 55 random layers found a packing over 0.1 eV lower for 3 of them, by up to 0.3 eV (16%). It moved their changes of work function, which depend strongly on the packing, by about 0.14 eV (12%) on average, and by up to 1.6 eV."], "members": [{"member": "R = butyl", "rev-vdW-DF2": -0.83, "r²SCAN+rVV10": -1.25, "optB88-vdW": -1.02, "BEEF-vdW": -0.42}, {"member": "R = phenyl", "note": "This layer is overcrowded: in rev-vdW-DF2 that of 3.85 per nm², at -1.19 eV a molecule, is lower even per area.", "rev-vdW-DF2": -0.81, "r²SCAN+rVV10": -1.16, "optB88-vdW": -0.99, "BEEF-vdW": -0.37}, {"member": "R = octyl", "rev-vdW-DF2": -1.17, "r²SCAN+rVV10": -1.54, "optB88-vdW": -1.49, "BEEF-vdW": -0.74}], "agreement": {"margin": 0.1, "all methods": {"on_each_member's_sign": {"agree": 3, "disagree": 0}, "on_each_pair's_order": {"agree": 2, "disagree": 0, "too_close_to_tell": 1}}, "r²SCAN+rVV10 against rev-vdW-DF2": {"on_each_member's_sign": {"agree": 3, "disagree": 0}, "on_each_pair's_order": {"agree": 2, "disagree": 0, "too_close_to_tell": 1}, "mean_difference": -0.38, "mean_absolute_difference_as_percent_of_the_mean_size": 40.6, "mean_absolute_difference_in_changes_between_members_as_percent_of_their_mean_size": 19.4}, "optB88-vdW against rev-vdW-DF2": {"on_each_member's_sign": {"agree": 3, "disagree": 0}, "on_each_pair's_order": {"agree": 2, "disagree": 0, "too_close_to_tell": 1}, "mean_difference": -0.23, "mean_absolute_difference_as_percent_of_the_mean_size": 24.6, "mean_absolute_difference_in_changes_between_members_as_percent_of_their_mean_size": 38.9}, "BEEF-vdW against rev-vdW-DF2": {"on_each_member's_sign": {"agree": 3, "disagree": 0}, "on_each_pair's_order": {"agree": 2, "disagree": 0, "too_close_to_tell": 1}, "mean_difference": 0.427, "mean_absolute_difference_as_percent_of_the_mean_size": 45.6, "mean_absolute_difference_in_changes_between_members_as_percent_of_their_mean_size": 8.3}}}, {"quantity": "the change of work function, in eV", "methods_and_checks": ["Plane-wave PAW DFT in VASP 6.6.1, at 0 K with no vibrations. rev-vdW-DF2 relaxed the structures, and r²SCAN+rVV10, optB88-vdW and BEEF-vdW are single points on those. These calculations missed our marks against measured monolayers, as their changes of work function are off by 69 to 87%, mostly too negative, and their energies are unchecked. A second, harder search of 55 random layers found a packing over 0.1 eV lower for 3 of them, by up to 0.3 eV (16%). It moved their changes of work function, which depend strongly on the packing, by about 0.14 eV (12%) on average, and by up to 1.6 eV."], "members": [{"member": "R = butyl", "rev-vdW-DF2": -2.22, "r²SCAN+rVV10": -1.92, "optB88-vdW": -2.18, "BEEF-vdW": -2.05}, {"member": "R = phenyl", "note": "This layer is overcrowded: in rev-vdW-DF2 that of 3.85 per nm², at -1.19 eV a molecule, is lower even per area.", "rev-vdW-DF2": -1.43, "r²SCAN+rVV10": -1.17, "optB88-vdW": -1.37, "BEEF-vdW": -1.24}, {"member": "R = octyl", "rev-vdW-DF2": -2.17, "r²SCAN+rVV10": -1.86, "optB88-vdW": -2.11, "BEEF-vdW": -1.99}], "agreement": {"margin": 0.3, "all methods": {"on_each_member's_sign": {"agree": 3, "disagree": 0}, "on_each_pair's_order": {"agree": 2, "disagree": 0, "too_close_to_tell": 1}}, "r²SCAN+rVV10 against rev-vdW-DF2": {"on_each_member's_sign": {"agree": 3, "disagree": 0}, "on_each_pair's_order": {"agree": 2, "disagree": 0, "too_close_to_tell": 1}, "mean_difference": 0.29, "mean_absolute_difference_as_percent_of_the_mean_size": 14.9, "mean_absolute_difference_in_changes_between_members_as_percent_of_their_mean_size": 6.3}, "optB88-vdW against rev-vdW-DF2": {"on_each_member's_sign": {"agree": 3, "disagree": 0}, "on_each_pair's_order": {"agree": 2, "disagree": 0, "too_close_to_tell": 1}, "mean_difference": 0.0533, "mean_absolute_difference_as_percent_of_the_mean_size": 2.7, "mean_absolute_difference_in_changes_between_members_as_percent_of_their_mean_size": 2.5}, "BEEF-vdW against rev-vdW-DF2": {"on_each_member's_sign": {"agree": 3, "disagree": 0}, "on_each_pair's_order": {"agree": 2, "disagree": 0, "too_close_to_tell": 1}, "mean_difference": 0.18, "mean_absolute_difference_as_percent_of_the_mean_size": 9.3, "mean_absolute_difference_in_changes_between_members_as_percent_of_their_mean_size": 2.5}}}]}